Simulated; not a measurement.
{"formula": "Cs3Y(BO3)2", "space_group": "P-3m1", "property": "effective masses", "method": {"name": "r²SCAN without spin–orbit coupling or phonons, as the bare bands' conductivity masses, averaged over each edge's carriers at 300 K", "program": "The DFT code and BoltzTraP2 26.3.1", "known_error": "In our tests against HSE06 with spin–orbit coupling, r²SCAN's mean masses were 8% off for the electrons of 12 semiconductors and 13% off for the holes of nine, which were mostly too light."}, "notes": ["A carrier's mass is the harmonic mean over directions.", "The distance to the next band is the least at one k-point, among the states within 0.1 eV of the edge.", "Values are capped at 50 mₑ. A heavier mass is only rough, and the interpolation's noise can make it far too light.", "The remaining notes are on the crystal's structure and ground state.", "The gap in r²SCAN is typically 20 to 30% too narrow, by our tests."], "values": {"electron_mass_mₑ": 0.64, "electron_masses_by_direction_mₑ": {"in the ab plane": 0.74, "along c": 0.5}, "electron_density_of_states_mass_mₑ": 0.63, "effective_density_of_conduction_states_at_300_K_per_cm3": 1.2e+19, "conduction_bottom_at": "Γ", "distance_to_the_next_conduction_band_eV": 1.26, "hole_mass_mₑ": 2.6, "hole_masses_by_direction_mₑ": {"in the ab plane": 1.7, "along c": "over 50"}, "hole_density_of_states_mass_mₑ": 4.2, "effective_density_of_valence_states_at_300_K_per_cm3": 2.2e+20, "valence_top_at": "Γ", "distance_to_the_next_valence_band_eV": 0.24}, "structure": {"cell": {"a": 5.694, "c": 7.536}, "sites": [["Cs", "1a", 0, 0, 0], ["Cs", "2d", "1/3", "2/3", 0.2302], ["Y", "1b", 0, 0, 0.5], ["B", "2d", "1/3", "2/3", 0.6709], ["O", "6i", 0.1922, 0.8078, 0.6723]], "relaxed_in": "r²SCAN", "starting_structure": "a guess, made by putting other elements into another crystal's structure, and relaxing or resizing it with learned potentials"}, "ground_state": {"method": "r²SCAN", "program": "dft", "energy_above_hull_meV_per_atom": 9, "magnetic_order": "none"}, "notes_on_the_results": {"notes": ["Holes, whose edge lies at Γ: 1.73 mₑ in the ab plane and 650 along c, with a harmonic mean of 2.60. Their density-of-states mass, with all bands and valleys, is 4.21 mₑ. At the edge's own wavevector, the next band lies 0.26 eV lower. Among the states within 0.1 eV of the edge, that vertical distance falls to about 0.24 eV."]}, "run_times": {"this_property": ["r²SCAN single point with band energies, 2 runs (12 atoms, 48 k-points): 12 s (bands at 38 k-points) and 27 s (bands at 74 k-points) on 4 vCPUs (Intel Xeon).", "r²SCAN single point with band energies, 3 runs (12 atoms, 48 k-points): from 5 s (bands at 134 k-points) to 15 s (bands at 320 k-points) on 16 vCPUs, summing to 30 s.", "BoltzTraP2, band interpolation and Boltzmann transport (12 atoms, 3 bands, 218 irreducible k-points): 2 s on 4 vCPUs (AMD EPYC).", "Together these used 11 vCPU-minutes."]}}